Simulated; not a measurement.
{"series": "Adsorption of compounds of Ta on bare AlN(10-10)", "what_changes": "the ligands", "about": "These values are gathered from the members' own records, and the series may have further members that aren't given here. A pair of members is compared in the methods that have both. The methods disagree on it if two put it in opposite orders, each by more than any stated margin, and it's otherwise too close to tell if one is within that margin. Signs are counted likewise. A percentage is null where the mean size is within the margin. Agreement between methods doesn't show that they're right.", "quantities": [{"quantity": "adsorption energy, in eV", "methods_and_checks": ["Plane-wave PAW DFT, with one adsorbate in a periodic slab's cell. A learned potential proposed the poses, r²SCAN+rVV10 relaxed the best, and the other functionals took its lowest structure, which they relaxed again on metals and left as it was elsewhere, so another form may be lower in them. Each value is for the lowest structure found in which the adsorbate stays whole, counted from the clean slab and the free adsorbate, and is negative for binding. A member that reacted in every start, or in effect in its lowest structure, is missing. Reactions weren't searched for and no barrier was calculated, so a member with no remark on a lower product may be only metastable too. Members can also differ in their cell, as each one's coverage shows, and unlike surfaces in their slab's thickness and in how fully they're ended."], "members": [{"member": "TaCl5", "note": "1.1 per nm²; Ta bonded to the surface's N at 2.05 Å, with 1 Ta–Cl bond much stretched; the search also met a lower product of a reaction, at -5.93 eV in r²SCAN+rVV10; its class is unchecked against measurements; its own record has a doubt", "r²SCAN+rVV10": -5.59, "rev-vdW-DF2": -5.14, "RPBE-D3": -5.16, "HSE06-D3": -6.18, "ωB97M-V": -5.8}, {"member": "Ta(NMe2)5", "note": "0.6 per nm²; Ta bonded to the surface's N at 2.19 Å, with 2 Ta–N bonds much stretched; the search also met a lower product of a reaction, at -5.15 eV in r²SCAN+rVV10; its class is unchecked against measurements; its own record has a doubt", "r²SCAN+rVV10": -3.23, "rev-vdW-DF2": -2.76, "RPBE-D3": -2.9, "HSE06-D3": -3.72, "ωB97M-V": -3.48}, {"member": "Ta(NtBu)(NEt2)3", "note": "0.6 per nm²; Ta bonded to the surface's N at 2.12 Å, with 1 Ta–N bond much stretched; its class is unchecked against measurements; its own record has a doubt", "r²SCAN+rVV10": -4.6, "rev-vdW-DF2": -4.08, "RPBE-D3": -4.33, "HSE06-D3": -5.16, "ωB97M-V": -5.02}], "agreement": {"margin": 0.05, "all methods": {"on_each_member's_sign": {"agree": 3, "disagree": 0}, "on_each_pair's_order": {"agree": 3, "disagree": 0}}, "rev-vdW-DF2 against r²SCAN+rVV10": {"on_each_member's_sign": {"agree": 3, "disagree": 0}, "on_each_pair's_order": {"agree": 3, "disagree": 0}, "mean_difference": 0.48, "mean_absolute_difference_as_percent_of_the_mean_size": 10.7, "mean_absolute_difference_in_changes_between_members_as_percent_of_their_mean_size": 3.0}, "RPBE-D3 against r²SCAN+rVV10": {"on_each_member's_sign": {"agree": 3, "disagree": 0}, "on_each_pair's_order": {"agree": 3, "disagree": 0}, "mean_difference": 0.343, "mean_absolute_difference_as_percent_of_the_mean_size": 7.7, "mean_absolute_difference_in_changes_between_members_as_percent_of_their_mean_size": 6.8}, "HSE06-D3 against r²SCAN+rVV10": {"on_each_member's_sign": {"agree": 3, "disagree": 0}, "on_each_pair's_order": {"agree": 3, "disagree": 0}, "mean_difference": -0.547, "mean_absolute_difference_as_percent_of_the_mean_size": 12.2, "mean_absolute_difference_in_changes_between_members_as_percent_of_their_mean_size": 4.2}, "ωB97M-V against r²SCAN+rVV10": {"on_each_member's_sign": {"agree": 3, "disagree": 0}, "on_each_pair's_order": {"agree": 3, "disagree": 0}, "mean_difference": -0.293, "mean_absolute_difference_as_percent_of_the_mean_size": 6.6, "mean_absolute_difference_in_changes_between_members_as_percent_of_their_mean_size": 8.9}}}]}